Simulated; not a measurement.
{"material": "Ia-3 In₂O₃(100) on P3₂21 SiO₂(01-11)", "family": "junctions of semiconductors and insulators", "design": {"substrate": "SiO2", "film": "In2O3", "fit": 1}, "method": "One abrupt interface between two stoichiometric slabs in vacuum, at 0 K, with the film strained to the substrate. Indices are on the axes of each space group's standard setting. Each crystal was relaxed beforehand in r²SCAN+rVV10 in VASP. The learned potential PET-MAD ranked its faces and endings, and with D3 chose the arrangement, and but for magnetic metals and some other magnets set the film's thinning and inner displacements and each slab's far face, which DFT holds as they are. r²SCAN+rVV10 in our DFT code (PAW, 480 eV, dipole correction) relaxed up to 6 Å on each side of the interface, and the same atoms of each slab alone, for up to three pairs of endings. The values are those of the pair with the highest work of separation less the cost of its two cuts, which is the potential's less what the bare slabs gain in DFT. That pair's bare substrate is then looked up in a table, made once beforehand, of the slabs that this library's calculations relaxed for the same cut of that face. The lowest in the same cell and on the same k-mesh is taken, unless one on another mesh, or in a smaller cell that tiles this one, is clearly lower. Any with more paired anions is passed over. The table's slab is run as it stands, in this cell and on this k-mesh, and here it's 0.33 J/m² lower than the search's own. So the work of separation, the substrate's bare levels and the dipole are that slab's. The bare film is the search's own, and may not be its lowest. The field that carries the joined cell's band edges to the interface is still fitted with the search's own slab. Band edges are those of the unstrained bulk crystals in HSE06, plus any spin–orbit shift, lined up by the atoms' potentials in each slab's middle, and followed to the interface along any field there. The spin–orbit shifts of In₂O₃ are from r²SCAN in VASP.", "check_against_measurements": {"summary": "The valence offsets were compared with published measurements on 103 pairs, whatever face was measured, and the conduction offsets on 40, many of them derived from measured gaps. They were 0.91 and 0.93 eV off (root mean square). Half of the valence offsets were within 0.38 eV, but 19 missed by over 1 eV, and the worst by 3.9 eV. Sorted afterwards, those with a face that is said to be made neutral by a partly filled plane, or with a warning of a field, did no better than predicting no change, and those with a gap of over 6 eV were about 1.2 eV off. The work and the dipole are unchecked. About a fifth of the library was added after this comparison: most of its magnets, ordered alloys and semimetals, every crystal of over 24 atoms, and those with Pr, Nd or a noble gas.", "properties": {"valence offset": {"bar": "missed, with a mean error in a change of 0.92 eV, against a bar of 0.35 and 1.76 for predicting no change", "least_change_taken_as_resolved": "0.95 eV"}, "conduction offset": {"bar": "missed, with a mean error in a change of 0.70 eV, against a bar of 0.35 and 1.42 for predicting no change", "least_change_taken_as_resolved": "0.95 eV"}}}, "warnings": ["Only those faces of In₂O₃ that have small cells were tried, so it may have one of lower energy.", "Nothing tests how far the two crystals would react in time, or whether this interface could be grown. Other faces, endings or oxygen contents can give very different values."], "caution": "Some of these results are doubtful; see the notes after them.", "substrate": {"formula": "SiO2", "space_group": "P3_221", "lattice_lengths_A": [4.874, 4.874, 5.383], "face": "(01-11)", "cells_in_the_ending": 1, "outer_planes_before_relaxing": "O, SiO at 0.9 Å, SiO₂ at 1.3 Å, SiO at 1.7 Å", "on_the_relaxed_bare_face": "each element's outermost atom lies at a depth of 0.0 Å for O and 0.9 Å for Si", "hse06_gap_eV": 7.86, "r2scan_rvv10_gap_without_spin_orbit_coupling_eV": 6.59, "spin_orbit_coupling_included": false, "bare_ionisation_energy_eV": 9.22, "bare_electron_affinity_eV": 1.36}, "film": {"formula": "In2O3", "space_group": "Ia-3", "lattice_lengths_A": [10.15, 10.15, 10.15], "face": "(100)", "cells_in_the_ending": 1, "outer_planes_before_relaxing": "O₂, In₂ at 1.2 Å, In₂ at 1.5 Å, O₆ at 2.3 Å (the cut goes through a plane of O₈, and leaves it partly filled, with O₂)", "on_the_relaxed_bare_face": "each element's outermost atom lies at a depth of 0.0 Å for O and 1.2 Å for In", "note": "The lattice lengths are the unstrained crystal's, and the bare levels the strained film's.", "hse06_gap_eV": 2.6, "r2scan_rvv10_gap_without_spin_orbit_coupling_eV": 1.61, "spin_orbit_coupling_included": true, "bare_ionisation_energy_eV": 8.25, "bare_electron_affinity_eV": 5.64}, "fit": "1 cell of In₂O₃(100) on 3 of SiO₂(01-11), with [001] along [10-1-1], in 100.0 Å² and 322 atoms; the film is strained by +1.9% and −4.7% in the plane and +1.5% along its normal", "values": {"valence_offset_eV": 2.57, "conduction_offset_eV": -2.69, "work_of_separation_J_per_m2": 1.59, "shortest_distance_across_A": 1.58, "interface_dipole_eV": 1.59, "alignment": "straddling (type I), with the lower conduction edge in In₂O₃ and the higher valence edge in In₂O₃"}, "standard_errors": {"valence_offset_eV": 0.05, "conduction_offset_eV": 0.05, "interface_dipole_eV": 0.05}, "definitions": {"valence_offset_eV": "The film's valence edge less the substrate's.", "conduction_offset_eV": "The film's conduction edge less the substrate's.", "work_of_separation_J_per_m2": "The energy to part the interface into two relaxed slabs, with the film still strained.", "shortest_distance_across_A": "The shortest distance between an atom of the substrate and one of the film.", "interface_dipole_eV": "How far joining raises the film's levels against the substrate's, from where a common vacuum level puts them.", "standard_errors": "Rough allowances for tied endings, a field in a slab, charge in r²SCAN's bands or a semimetal's gap on the k-mesh. They aren't statistical, and leave out the method's own error."}, "search": ["the learned potential PET-MAD, with D3's dispersion, relaxed 48 placings of 2 pairs of endings, and has a work of separation of 1.95 J/m² for this one, against its own bare slabs", "SiO₂ ends, before relaxing and in one cell of its face, in O, SiO at 0.9 Å, SiO₂ at 1.3 Å, SiO at 1.7 Å", "In₂O₃ ends, before relaxing and in one cell of its face, in O₂, In₂ at 1.2 Å, In₂ at 1.5 Å, O₆ at 2.3 Å (the cut goes through a plane of O₈, and leaves it partly filled, with O₂)"], "other_endings": ["with In₂O₃ ending in O, In₂ at 1.2 Å, In₂ at 1.5 Å, O₇ at 2.4 Å (the cut goes through a plane of O₈, and leaves it partly filled, with O), the search's own cells rank 0.37 J/m² behind in the same DFT, and that pair was taken no further"], "bonding": "shortest distance across 1.58 Å (O–Si, the film's atom first); contacts within 1.17 times their covalent radii and 0.7 Å of both atoms' shortest: O–Si 2.0 per nm² at 1.58–1.60 Å, In–O 4.0 per nm² at 2.02–2.40 Å", "structure": {"cell_A": [[7.311, 6.84, 0.0], [-7.311, 6.84, 0.0], [0.0, 0.0, 56.0]], "symbols": "O Si O O Si O O Si O O Si O O Si O O Si O O Si O O Si O O Si O O Si O O Si O O Si O O Si O O Si O O Si O O Si O O Si O O Si O O Si O O Si O O Si O O Si O O Si O O Si O O Si O O Si O O Si O O Si O O Si O O Si O O Si O O Si O O Si O O Si O O Si O O Si O O Si O O Si O O Si O O Si O O Si O O Si O O Si O O Si O O Si O O Si O O Si O O Si O O Si O O Si O O Si O O Si O O Si O O Si O O O In In In In O O O O O O O O O O In In In In In In In In O O O O O O O O O O O O In In In In In In In In O O O O O O O O O O O O In In In In In In In In O O O O O O O O O O O O In In In In In In In In O O O O O O O O O O O O In In In In In In In In O O O O O O O O O O O O In In In In In In In In O O O O O O O O O O O O In In In In In In In In O O O O O O O O O O In In In In O O", "substrate_atoms": 162, "positions_from_the_learned_potential_A": [[1.11, 12.32, 6.96], [1.37, 7.4, 8.93], [-0.63, 10.31, 7.75], [2.32, 8.46, 8.22], [0.29, 11.66, 8.07], [-0.13, 7.83, 8.77], [-3.23, 5.86, 8.86], [-1.13, 9.11, 8.64], [1.14, 11.15, 9.43], [-1.34, 9.55, 10.2], [1.16, 11.54, 10.96], [1.71, 7.68, 10.87], [-5.16, 5.97, 11.24], [2.61, 9.08, 11.39], [-0.26, 11.98, 11.59], [1.58, 10.23, 11.82], [-3.71, 6.33, 11.81], [-1.33, 8.76, 12.65], [-3.77, 6.65, 13.39], [-1.31, 9.02, 14.24], [1.67, 11.96, 14.39], [-0.35, 10.28, 14.56], [-4.7, 6.4, 14.68], [2.09, 9.36, 14.79], [-0.76, 7.69, 14.97], [1.13, 10.62, 15.11], [-3.77, 6.16, 15.97], [1.11, 10.88, 16.71], [-3.74, 6.42, 17.57], [-0.76, 9.35, 17.71], [2.09, 7.68, 17.89], [0.17, 10.64, 18.0], [-5.22, 6.76, 18.12], [-3.2, 5.08, 18.29], [-1.31, 8.02, 18.44], [1.11, 10.39, 19.29], [-1.33, 8.28, 20.03], [1.16, 10.64, 20.9], [-3.23, 6.77, 21.15], [-5.17, 5.04, 21.26], [2.63, 8.02, 21.32], [-0.31, 10.99, 21.44], [1.67, 9.29, 21.6], [-3.72, 5.38, 21.87], [-1.13, 7.76, 22.52], [-3.7, 5.63, 23.47], [-1.15, 8.01, 24.13], [1.64, 11.03, 24.31], [-0.25, 9.27, 24.47], [-4.68, 5.4, 24.76], [2.18, 8.43, 24.65], [-5.57, 6.76, 24.93], [1.21, 9.65, 25.08], [-4.06, 5.08, 26.19], [3.54, 5.48, 6.96], [-3.5, 7.4, 8.93], [1.81, 3.47, 7.75], [-2.55, 8.46, 8.22], [2.73, 4.82, 8.07], [-5.01, 7.83, 8.77], [-0.79, 12.7, 8.86], [1.31, 2.27, 8.64], [3.58, 4.31, 9.43], [1.1, 2.71, 10.2], [3.59, 4.7, 10.96], [-3.16, 7.68, 10.87], [4.59, 5.97, 11.24], [-2.26, 9.08, 11.39], [2.18, 5.14, 11.59], [-3.29, 10.23, 11.82], [6.03, 6.33, 11.81], [1.11, 1.92, 12.65], [5.98, 6.65, 13.39], [1.13, 2.18, 14.24], [4.11, 5.11, 14.39], [2.09, 3.44, 14.56], [5.05, 6.4, 14.68], [-2.78, 9.36, 14.79], [-5.64, 7.69, 14.97], [3.57, 3.78, 15.11], [5.98, 6.16, 15.97], [3.54, 4.04, 16.71], [6.01, 6.42, 17.57], [1.67, 2.51, 17.71], [-2.78, 7.68, 17.89], [2.61, 3.8, 18.0], [4.53, 6.76, 18.12], [-0.76, 11.92, 18.29], [1.13, 1.18, 18.44], [3.54, 3.55, 19.29], [1.11, 1.44, 20.03], [3.56, 3.86, 20.87], [6.47, 6.73, 20.93], [4.58, 5.03, 21.19], [-2.18, 7.96, 21.35], [2.1, 4.15, 21.43], [-3.22, 9.33, 21.84], [-1.26, 12.26, 21.77], [-6.38, 7.55, 22.57], [6.02, 5.67, 23.37], [1.12, 1.15, 24.12], [3.97, 4.24, 23.85], [2.17, 2.39, 23.97], [4.96, 5.36, 24.57], [-2.7, 8.47, 24.38], [4.15, 6.72, 24.87], [-3.63, 9.55, 23.65], [-1.79, 11.6, 25.92], [-1.33, 5.48, 6.96], [6.24, 7.4, 8.93], [-3.07, 3.47, 7.75], [-0.11, 1.62, 8.22], [-2.14, 4.82, 8.07], [4.74, 7.83, 8.77], [1.65, 5.86, 8.86], [3.75, 9.11, 8.64], [-1.29, 4.31, 9.43], [3.54, 9.55, 10.2], [-1.28, 4.7, 10.96], [-0.72, 0.84, 10.87], [-0.29, 5.97, 11.24], [0.17, 2.24, 11.39], [-2.69, 5.14, 11.59], [-0.86, 3.39, 11.82], [1.16, 6.33, 11.81], [3.54, 8.76, 12.65], [1.11, 6.65, 13.39], [3.57, 9.02, 14.24], [-0.76, 5.11, 14.39], [-2.78, 3.44, 14.56], [0.17, 6.4, 14.68], [-0.35, 2.52, 14.79], [4.11, 7.69, 14.97], [-1.31, 3.78, 15.11], [1.11, 6.16, 15.97], [-1.33, 4.04, 16.71], [1.13, 6.42, 17.57], [4.11, 9.35, 17.71], [-0.35, 0.84, 17.89], [-2.26, 3.8, 18.0], [-0.35, 6.76, 18.12], [1.67, 5.08, 18.29], [3.57, 8.02, 18.44], [-1.33, 3.55, 19.29], [3.54, 8.28, 20.03], [-1.28, 3.82, 20.89], [1.73, 6.73, 20.91], [-0.31, 5.08, 21.12], [0.11, 1.14, 21.27], [-2.74, 4.17, 21.46], [-0.75, 2.47, 21.59], [1.14, 5.46, 21.69], [3.61, 7.78, 22.56], [1.15, 5.85, 23.24], [3.65, 8.07, 24.16], [-0.67, 4.17, 23.97], [4.64, 9.31, 24.47], [0.26, 5.41, 24.53], [-0.2, 1.71, 24.84], [-0.75, 6.66, 24.89], [-1.21, 2.99, 24.95], [1.24, 5.07, 25.72], [-0.63, 7.98, 49.04], [2.79, 8.02, 49.04], [4.33, 7.7, 47.85], [-2.17, 8.28, 47.85], [1.08, 1.12, 47.29], [1.08, 8.01, 47.81], [-4.12, 7.61, 47.11], [1.17, 6.08, 46.74], [0.98, 9.95, 46.75], [-1.04, 1.5, 47.11], [-2.55, 10.0, 46.76], [4.69, 5.98, 46.76], [3.04, 8.12, 46.23], [1.24, 2.88, 46.27], [-0.88, 7.88, 46.23], [-6.4, 6.24, 46.24], [-0.74, 9.83, 45.5], [2.89, 6.17, 45.5], [-0.68, 2.8, 45.35], [-4.47, 6.33, 45.34], [6.23, 6.44, 45.45], [-0.32, 6.21, 45.27], [-4.08, 9.54, 45.46], [2.47, 9.79, 45.28], [2.83, 4.39, 44.34], [-2.69, 2.84, 44.49], [-0.68, 11.6, 44.33], [-2.46, 6.3, 44.48], [-0.43, 1.17, 44.05], [-4.73, 7.97, 44.05], [0.86, 9.38, 43.96], [1.29, 6.6, 43.95], [-4.69, 4.7, 44.04], [4.53, 6.51, 43.98], [-2.38, 9.47, 43.98], [-0.46, 4.44, 44.05], [-2.58, 4.57, 43.21], [4.73, 4.57, 43.12], [1.37, 4.79, 42.82], [-2.82, 7.8, 42.82], [0.78, 11.2, 42.82], [4.97, 8.18, 42.83], [1.08, 7.99, 42.41], [1.08, 1.15, 42.5], [3.18, 7.82, 41.72], [-6.05, 6.03, 41.65], [0.9, 3.11, 41.65], [-1.03, 8.16, 41.72], [-1.09, 11.34, 41.61], [3.24, 4.64, 41.61], [-2.46, 3.18, 41.6], [-2.71, 5.96, 41.6], [-4.34, 8.16, 41.28], [1.24, 9.78, 41.23], [-0.82, 0.98, 41.28], [0.91, 6.21, 41.23], [-0.75, 2.86, 40.25], [-4.41, 6.28, 40.25], [-0.75, 9.7, 40.25], [2.9, 6.28, 40.25], [-1.02, 6.5, 40.3], [-0.49, 12.9, 40.21], [3.17, 9.48, 40.3], [2.64, 3.08, 40.21], [-4.48, 4.4, 39.22], [-2.74, 9.62, 39.28], [-0.68, 4.74, 39.22], [4.9, 6.36, 39.28], [-0.42, 8.06, 38.89], [2.57, 7.92, 38.89], [0.95, 2.54, 38.9], [-6.11, 6.6, 38.9], [2.63, 4.74, 38.78], [-2.76, 6.53, 38.85], [-2.4, 2.61, 38.85], [-0.48, 11.24, 38.78], [4.73, 4.57, 38.04], [-2.58, 4.57, 37.98], [1.34, 11.62, 37.68], [4.47, 7.78, 37.67], [0.81, 4.36, 37.69], [-2.32, 8.2, 37.67], [1.08, 1.15, 37.31], [1.08, 7.99, 37.37], [-4.13, 7.82, 36.57], [1.26, 6.03, 36.5], [0.9, 9.95, 36.5], [-1.03, 1.32, 36.57], [-1.09, 4.5, 36.46], [-4.07, 4.64, 36.46], [-2.46, 10.02, 36.45], [4.61, 5.96, 36.45], [2.97, 8.16, 36.13], [1.24, 2.94, 36.08], [-0.82, 7.82, 36.13], [-6.4, 6.21, 36.07], [-0.75, 9.7, 35.1], [2.9, 6.28, 35.1], [-0.75, 2.86, 35.1], [-4.41, 6.28, 35.1], [6.29, 6.5, 35.14], [-0.49, 6.06, 35.06], [-4.14, 9.48, 35.14], [2.64, 9.92, 35.06], [2.83, 4.4, 34.07], [-2.74, 2.78, 34.12], [-0.68, 11.58, 34.07], [-2.42, 6.36, 34.12], [-0.42, 1.22, 33.74], [-4.74, 7.92, 33.74], [0.95, 9.38, 33.75], [1.2, 6.6, 33.75], [-4.68, 4.74, 33.63], [4.55, 6.53, 33.7], [-2.4, 9.45, 33.7], [-0.48, 4.4, 33.63], [-2.58, 4.57, 32.93], [4.73, 4.57, 32.86], [1.32, 4.76, 32.51], [-2.87, 7.78, 32.52], [0.82, 11.23, 32.52], [5.03, 8.2, 32.52], [1.07, 7.99, 32.13], [1.08, 1.16, 32.2], [3.18, 7.84, 31.33], [-6.01, 6.06, 31.33], [0.86, 3.11, 31.32], [-1.04, 8.12, 31.3], [-1.08, 11.4, 31.38], [3.22, 4.58, 31.35], [-2.38, 3.18, 31.38], [-2.77, 5.96, 31.37], [-4.32, 8.21, 31.0], [1.22, 9.75, 30.88], [-0.82, 0.96, 31.01], [0.93, 6.24, 30.86], [-0.77, 2.72, 29.82], [-4.39, 6.44, 29.81], [-0.94, 9.78, 30.04], [3.04, 6.2, 30.01], [-1.12, 6.33, 30.07], [-0.45, 12.95, 29.87], [3.26, 9.62, 30.11], [2.62, 3.06, 29.84], [-4.44, 4.46, 28.98], [-2.76, 9.74, 28.99], [-0.66, 4.7, 28.89], [4.89, 6.31, 29.06], [1.01, 2.5, 28.6], [-6.14, 6.58, 28.55], [2.61, 4.86, 28.42], [-2.63, 6.53, 28.61], [-2.55, 2.58, 28.68], [-0.46, 11.18, 28.59], [4.77, 4.63, 27.82], [-2.61, 4.54, 27.76], [1.34, 11.61, 27.57], [0.8, 4.19, 27.47], [-1.18, 3.63, 26.42], [1.19, 9.82, 26.66]], "relaxed_positions_A": [[1.11, 12.32, 6.96], [1.37, 7.4, 8.93], [-0.63, 10.31, 7.75], [2.32, 8.46, 8.22], [0.29, 11.66, 8.07], [-0.13, 7.83, 8.77], [-3.23, 5.86, 8.86], [-1.13, 9.11, 8.64], [1.14, 11.15, 9.43], [-1.34, 9.55, 10.2], [1.16, 11.54, 10.96], [1.71, 7.68, 10.87], [-5.16, 5.97, 11.24], [2.61, 9.08, 11.39], [-0.26, 11.98, 11.59], [1.58, 10.23, 11.82], [-3.71, 6.33, 11.81], [-1.33, 8.76, 12.65], [-3.77, 6.65, 13.39], [-1.31, 9.02, 14.24], [1.67, 11.96, 14.39], [-0.35, 10.28, 14.56], [-4.7, 6.4, 14.68], [2.09, 9.36, 14.79], [-0.76, 7.69, 14.97], [1.13, 10.62, 15.11], [-3.77, 6.16, 15.97], [1.11, 10.88, 16.71], [-3.74, 6.42, 17.57], [-0.76, 9.35, 17.71], [2.09, 7.68, 17.89], [0.17, 10.64, 18.0], [-5.22, 6.76, 18.12], [-3.2, 5.08, 18.29], [-1.31, 8.02, 18.44], [1.11, 10.39, 19.29], [-1.33, 8.28, 20.03], [1.16, 10.64, 20.9], [-3.23, 6.77, 21.13], [-5.18, 5.04, 21.24], [2.63, 8.01, 21.32], [-0.32, 10.99, 21.43], [1.66, 9.28, 21.6], [-3.73, 5.39, 21.86], [-1.13, 7.74, 22.52], [-3.7, 5.65, 23.45], [-1.15, 8.01, 24.13], [1.64, 11.03, 24.28], [-0.25, 9.28, 24.44], [-4.68, 5.4, 24.75], [2.17, 8.43, 24.64], [-5.59, 6.75, 24.92], [1.21, 9.66, 25.07], [-4.05, 5.07, 26.17], [3.54, 5.48, 6.96], [-3.5, 7.4, 8.93], [1.81, 3.47, 7.75], [-2.55, 8.46, 8.22], [2.73, 4.82, 8.07], [-5.01, 7.83, 8.77], [-0.79, 12.7, 8.86], [1.31, 2.27, 8.64], [3.58, 4.31, 9.43], [1.1, 2.71, 10.2], [3.59, 4.7, 10.96], [-3.16, 7.68, 10.87], [4.59, 5.97, 11.24], [-2.26, 9.08, 11.39], [2.18, 5.14, 11.59], [-3.29, 10.23, 11.82], [6.03, 6.33, 11.81], [1.11, 1.92, 12.65], [5.98, 6.65, 13.39], [1.13, 2.18, 14.24], [4.11, 5.11, 14.39], [2.09, 3.44, 14.56], [5.05, 6.4, 14.68], [-2.78, 9.36, 14.79], [-5.64, 7.69, 14.97], [3.57, 3.78, 15.11], [5.98, 6.16, 15.97], [3.54, 4.04, 16.71], [6.01, 6.42, 17.57], [1.67, 2.51, 17.71], [-2.78, 7.68, 17.89], [2.61, 3.8, 18.0], [4.53, 6.76, 18.12], [-0.76, 11.92, 18.29], [1.13, 1.18, 18.44], [3.54, 3.55, 19.29], [1.11, 1.44, 20.03], [3.56, 3.86, 20.88], [6.47, 6.72, 20.92], [4.58, 5.03, 21.18], [-2.19, 7.96, 21.35], [2.1, 4.14, 21.44], [-3.21, 9.33, 21.84], [-1.27, 12.26, 21.77], [-6.36, 7.55, 22.57], [6.02, 5.68, 23.36], [1.12, 1.15, 24.12], [3.98, 4.24, 23.85], [2.17, 2.39, 23.98], [4.96, 5.36, 24.58], [-2.7, 8.46, 24.38], [4.14, 6.72, 24.87], [-3.63, 9.55, 23.67], [-1.78, 11.59, 25.92], [-1.33, 5.48, 6.96], [6.24, 7.4, 8.93], [-3.07, 3.47, 7.75], [-0.11, 1.62, 8.22], [-2.14, 4.82, 8.07], [4.74, 7.83, 8.77], [1.65, 5.86, 8.86], [3.75, 9.11, 8.64], [-1.29, 4.31, 9.43], [3.54, 9.55, 10.2], [-1.28, 4.7, 10.96], [-0.72, 0.84, 10.87], [-0.29, 5.97, 11.24], [0.17, 2.24, 11.39], [-2.69, 5.14, 11.59], [-0.86, 3.39, 11.82], [1.16, 6.33, 11.81], [3.54, 8.76, 12.65], [1.11, 6.65, 13.39], [3.57, 9.02, 14.24], [-0.76, 5.11, 14.39], [-2.78, 3.44, 14.56], [0.17, 6.4, 14.68], [-0.35, 2.52, 14.79], [4.11, 7.69, 14.97], [-1.31, 3.78, 15.11], [1.11, 6.16, 15.97], [-1.33, 4.04, 16.71], [1.13, 6.42, 17.57], [4.11, 9.35, 17.71], [-0.35, 0.84, 17.89], [-2.26, 3.8, 18.0], [-0.35, 6.76, 18.12], [1.67, 5.08, 18.29], [3.57, 8.02, 18.44], [-1.33, 3.55, 19.29], [3.54, 8.28, 20.03], [-1.28, 3.82, 20.89], [1.74, 6.72, 20.9], [-0.31, 5.08, 21.11], [0.11, 1.14, 21.27], [-2.74, 4.18, 21.46], [-0.76, 2.46, 21.58], [1.14, 5.45, 21.7], [3.61, 7.77, 22.56], [1.14, 5.86, 23.24], [3.65, 8.07, 24.16], [-0.67, 4.17, 23.95], [4.64, 9.32, 24.45], [0.25, 5.4, 24.53], [-0.21, 1.7, 24.81], [-0.75, 6.66, 24.89], [-1.22, 2.99, 24.95], [1.24, 5.04, 25.71], [-0.63, 7.98, 49.04], [2.8, 8.02, 49.04], [4.33, 7.71, 47.84], [-2.17, 8.28, 47.84], [1.08, 1.13, 47.28], [1.08, 8.01, 47.81], [-4.11, 7.62, 47.1], [1.18, 6.08, 46.73], [0.99, 9.96, 46.74], [-1.03, 1.51, 47.1], [-2.54, 10.01, 46.75], [4.7, 5.98, 46.75], [3.04, 8.13, 46.22], [1.25, 2.88, 46.26], [-0.88, 7.88, 46.22], [-6.39, 6.24, 46.23], [-0.74, 9.83, 45.49], [2.9, 6.17, 45.49], [-0.68, 2.81, 45.34], [-4.46, 6.34, 45.33], [6.23, 6.44, 45.44], [-0.32, 6.21, 45.26], [-4.08, 9.55, 45.45], [2.48, 9.79, 45.27], [2.84, 4.39, 44.33], [-2.69, 2.85, 44.48], [-0.68, 11.6, 44.32], [-2.45, 6.31, 44.48], [-0.42, 1.17, 44.04], [-4.73, 7.98, 44.04], [0.87, 9.39, 43.95], [1.29, 6.6, 43.94], [-4.69, 4.71, 44.03], [4.54, 6.52, 43.98], [-2.38, 9.48, 43.98], [-0.45, 4.45, 44.05], [-2.57, 4.57, 43.2], [4.74, 4.57, 43.11], [1.38, 4.79, 42.81], [-2.82, 7.81, 42.82], [0.79, 11.2, 42.81], [4.98, 8.19, 42.82], [1.08, 8.0, 42.4], [1.08, 1.16, 42.5], [3.18, 7.83, 41.72], [-6.05, 6.03, 41.64], [0.9, 3.12, 41.64], [-1.02, 8.17, 41.72], [-1.08, 11.35, 41.61], [3.25, 4.64, 41.6], [-2.45, 3.18, 41.59], [-2.7, 5.97, 41.59], [-4.33, 8.17, 41.27], [1.25, 9.78, 41.22], [-0.81, 0.99, 41.27], [0.92, 6.21, 41.22], [-0.75, 2.87, 40.24], [-4.4, 6.29, 40.24], [-0.75, 9.71, 40.24], [2.91, 6.29, 40.24], [-1.01, 6.5, 40.29], [-0.48, 12.91, 40.2], [3.17, 9.49, 40.29], [2.65, 3.08, 40.2], [-4.47, 4.41, 39.22], [-2.74, 9.63, 39.27], [-0.68, 4.75, 39.22], [4.9, 6.36, 39.27], [-0.41, 8.06, 38.88], [2.57, 7.93, 38.88], [0.96, 2.55, 38.89], [-6.1, 6.6, 38.89], [2.64, 4.75, 38.77], [-2.75, 6.54, 38.84], [-2.39, 2.61, 38.84], [-0.47, 11.25, 38.77], [4.74, 4.58, 38.04], [-2.58, 4.57, 37.98], [1.34, 11.63, 37.68], [4.47, 7.78, 37.66], [0.82, 4.36, 37.68], [-2.31, 8.21, 37.66], [1.08, 1.15, 37.3], [1.08, 8.0, 37.36], [-4.13, 7.83, 36.57], [1.26, 6.03, 36.49], [0.9, 9.96, 36.49], [-1.02, 1.33, 36.56], [-1.08, 4.51, 36.46], [-4.07, 4.64, 36.45], [-2.45, 10.02, 36.44], [4.61, 5.97, 36.44], [2.98, 8.17, 36.12], [1.25, 2.94, 36.07], [-0.81, 7.83, 36.12], [-6.39, 6.21, 36.07], [-0.75, 9.71, 35.09], [2.91, 6.29, 35.09], [-0.75, 2.87, 35.09], [-4.4, 6.29, 35.09], [6.3, 6.5, 35.14], [-0.48, 6.07, 35.05], [-4.14, 9.49, 35.14], [2.65, 9.92, 35.05], [2.84, 4.41, 34.06], [-2.74, 2.79, 34.12], [-0.68, 11.59, 34.07], [-2.41, 6.36, 34.12], [-0.41, 1.22, 33.73], [-4.74, 7.93, 33.73], [0.96, 9.39, 33.74], [1.21, 6.6, 33.74], [-4.68, 4.75, 33.62], [4.56, 6.54, 33.69], [-2.39, 9.45, 33.69], [-0.47, 4.41, 33.62], [-2.57, 4.58, 32.92], [4.73, 4.58, 32.86], [1.33, 4.76, 32.51], [-2.87, 7.78, 32.52], [0.83, 11.24, 32.52], [5.04, 8.2, 32.52], [1.08, 7.99, 32.13], [1.09, 1.16, 32.2], [3.18, 7.84, 31.33], [-6.0, 6.05, 31.32], [0.86, 3.12, 31.32], [-1.03, 8.12, 31.31], [-1.07, 11.4, 31.38], [3.22, 4.6, 31.34], [-2.37, 3.19, 31.37], [-2.76, 5.96, 31.35], [-4.32, 8.21, 31.0], [1.22, 9.74, 30.86], [-0.81, 0.96, 31.01], [0.94, 6.25, 30.83], [-0.76, 2.73, 29.83], [-4.39, 6.45, 29.81], [-0.92, 9.78, 30.05], [3.04, 6.21, 30.01], [-1.11, 6.35, 30.06], [-0.44, 12.95, 29.87], [3.27, 9.62, 30.11], [2.63, 3.07, 29.85], [-4.44, 4.45, 28.98], [-2.74, 9.74, 29.01], [-0.65, 4.71, 28.89], [4.9, 6.3, 29.07], [1.01, 2.5, 28.6], [-6.13, 6.58, 28.54], [2.62, 4.86, 28.41], [-2.62, 6.53, 28.6], [-2.54, 2.58, 28.68], [-0.46, 11.17, 28.58], [4.79, 4.62, 27.84], [-2.6, 4.53, 27.77], [1.35, 11.62, 27.58], [0.81, 4.19, 27.48], [-1.18, 3.63, 26.41], [1.18, 9.83, 26.64]], "largest_force_eV_per_A": 0.022}, "notes_on_the_results": {"warnings": ["The slab of SiO₂ carries a field, by which its levels are put 0.33 eV higher at the interface than in its middle. The values are less sure for that.", "Alone, the slab of SiO₂ has states deep in its gap, as a face that isn't fully reconstructed does. Its bare levels, the dipole and the work may therefore be far from a real surface's, and so may the line-up where the crystals hardly bond.", "In₂O₃'s bare levels, and so the dipole, are those of its partly filled plane, and may be far from a real surface's. So may the line-up, where the crystals hardly bond.", "The joined cell has rearranged, moving an atom of Si in SiO₂ by 1.4 Å and an atom of O in In₂O₃ by 2.7 Å, and another search could end elsewhere.", "The crystals have begun to react or mix, and the values include that. These atoms have lost at least half of their shortest bonds to their own crystal, and are bonded to the other: 1 O of In₂O₃ (from In to Si).", "Alone, the slab of SiO₂ has rearranged, moving an atom of O by 1.9 Å. Its bare levels are that slab's, and the work is measured against it.", "The method joins the film to the table's slab again only where under 0.5 J/m² of work is left, so this joined cell is the search's own, and may not be the lowest. A lower one would have a higher work, and could have another line-up and dipole.", "The comparison with measurements had each search's own bare slabs and joined cell, so it doesn't test a work that is found this way."]}, "run_times": ["structure search with the learned potential PET-MAD and D3 (322 atoms): 1,939 s on 16 vCPUs (Intel Xeon).", "r²SCAN+rVV10 potentials and edges of a bulk crystal in our DFT code, 2 runs (9 to 40 atoms): 8 to 42 s each on 16 vCPUs (AMD EPYC, Intel Xeon).", "HSE06 band edges of a bulk crystal in our DFT code (9 atoms): 16 s on 16 vCPUs (AMD EPYC).", "HSE06 band edges of a bulk crystal in our DFT code (40 atoms): 15 s on 60 vCPUs (AMD EPYC).", "r²SCAN+rVV10 relaxation of a slab in our DFT code, 5 runs (160 to 322 atoms): 226 to 2,779 s each on 16 vCPUs (AMD EPYC, Intel Xeon).", "r²SCAN+rVV10 single point of a slab in our DFT code, 5 runs (160 to 322 atoms): 57 to 248 s each on 16 vCPUs (AMD EPYC).", "r²SCAN+rVV10 single point of the table's slab in our DFT code (162 atoms): 33 s on 16 vCPUs (Intel Xeon).", "HSE06 band edges of SiO₂, at listed points and over the zone, in our DFT code (9 atoms): 8 s on 16 vCPUs (AMD EPYC).", "HSE06 band edges of In₂O₃, at listed points and over the zone, in our DFT code (40 atoms): 23 s on 16 vCPUs (Intel Xeon)."]}